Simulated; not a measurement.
{"formula": "Fr2YInBr6", "space_group": "Fm-3m", "property": "Bader charges", "method": {"name": "r²SCAN+rVV10, with Bader's analysis of the density", "program": "our DFT code", "known_error": "In our tests on over 100 crystals, our DFT code's and VASP's mean charges of an element differed by 0.01 e in the median, and by about 0.3 e at most, in perchlorates, where our DFT code's match a calculation with all the electrons."}, "notes": ["A Bader charge is not an oxidation state: in a salt it's usually smaller, and in an alloy it also counts how the atoms share the space.", "Our own script averages the atoms' charges, and gives any maximum of the density on a bond between two like atoms of a non-metal or metalloid to those atoms.", "The values leave out spin–orbit coupling.", "The remaining notes are on the crystal's structure and ground state.", "Nearly all the compounds of Fr from which the hull is built are copies of like elements' compounds, so a missing competing phase is likelier than usual.", "The gap of a halide in r²SCAN+rVV10 is typically 25 to 35% too narrow, by our tests."], "values": {"mean_charges_e": {"Fr": 0.89, "Y": 2.07, "In": 0.75, "Br": -0.77}, "mean_basin_volumes_Å3": {"Fr": 49.1, "Y": 14.4, "In": 27.4, "Br": 43.2}}, "structure": {"cell": {"a": 11.731}, "sites": [["Fr", "8c", 0.25, 0.25, 0.25], ["Y", "4a", 0, 0, 0], ["In", "4b", 0.5, 0.5, 0.5], ["Br", "24e", 0.2362, 0, 0]], "relaxed_in": "r²SCAN+rVV10", "starting_structure": "a guess, made by putting other elements into another crystal's structure, with its cell estimated from like compounds, by learned potentials and a fit to DFT's volumes"}, "ground_state": {"method": "r²SCAN+rVV10", "program": "our DFT code", "energy_above_hull_meV_per_atom": 34, "magnetic_order": "none"}, "run_times": {"this_property": ["Our DFT code, r²SCAN+rVV10 single point with Bader charges (10 atoms, 5×5×5 k-mesh): 35 s on 4 vCPUs (Intel Xeon)."]}}